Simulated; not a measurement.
{"film": "amorphous In–Ga oxide (In:Ga = 1:5)", "defect": "one added O", "series": "Added O atoms in amorphous In–Ga oxide (In:Ga = 1:5), from site to site", "method": "Plane-wave PAW DFT in our DFT code, at the one k-point (¼, ¼, ¼) and at the film's own fixed lattice. r²SCAN found the structures, with the middle of a smooth cutoff at 330 eV in the searches and then at 540 eV. HSE06, DD-PBE0 and HISS are single points at those structures, at 510 eV. DD-PBE0 has 1/ε∞ = 0.298 of exact exchange, by the film's calculated ε∞, and HISS is a double range-separated hybrid. An even number of electrons was relaxed without spin, and then tested for a lower magnetic state in r²SCAN, but in the hybrids only at a peroxide's saddles with a narrow gap. \"HSE06, relaxed\" is no single point, but has each structure converged again in HSE06. At each charge DFT relaxed starting structures about the site. Where a first round of those gave a form of the wanted sort, with an even number of electrons, a learned potential proposed more. The lowest form of that sort was taken, which needn't be the lowest in the cell. Where hops were searched, it then settled, step by step, into any lower minimum that it reaches with its charge kept, either over less than 0.2 eV or, if that minimum is no hop away, by a way no higher than its lowest hop. The film wasn't annealed about it. At −2 the added O is an oxide ion like the rest, and is taken to be the one that is left over when all O are matched to the perfect film's sites by the least movement. At 0 two O are bonded, as a peroxide. The first starts lay within about 3.5 Å of the chosen O, and were followed wherever they relaxed to. The charge −1, which has one hole within 4.2 Å of the added O, was searched from their forms. A single hole counts as trapped if two atoms have at least 0.45 of its spin in r²SCAN, by Hirshfeld's moments. r²SCAN tends to spread a hole, and to distort the film too little about it. It may find none where a hybrid would, and the hybrids' single points may bind one too weakly. That, or a missed form, would make the correlation energy U too low. So a hole was also relaxed in HSE06 directly, with the metals pushed back from one O near the defect, and the spin set there. It began from r²SCAN's lowest minimum, or from the form with no hole, and r²SCAN's starts may include its result. In \"HSE06, relaxed\", levels and comparisons between sites take the lower of the two forms, unless that hole went over 4.2 Å away. Where it's over 0.1 eV the lower, those comparisons leave out the other methods' values that involve this charge, as a film's means always do. They leave out those values in every method where HSE06's hole didn't stay at the defect, and r²SCAN's lies over 0.2 eV above one that spread or went elsewhere. A hop moves the defect by over 1.5 Å, or changes which anions are bonded to each other. It keeps its charge all the way, and in r²SCAN has a barrier back of at least 0.15 eV. Ways on which the charge leaves for a band weren't aimed at, and don't count. An oxide ion often moves by pushing on the next, so any O within 3 Å of it may make that move. But where the spare's own place moves no more than 1.5 Å, it's called a rearrangement, and isn't ranked among the ion's hops. A peroxide's paths were searched without spin, so a lower one on which its two holes part would be missed. A hop's barrier is r²SCAN's highest saddle over the start, with no zero-point energy or correction for images. Where it has several, those within 0.1 eV of that one were tested too, and some lower ones, as where its prefactor is large. So was every saddle at which a peroxide's bond is over 1.6 Å long, or shared with a third O, as the hybrids raise those. Its rate adds the waiting time over any of them that lengthens the wait by a quarter or more in some method. An untested one may still be the slowest. A rate is along that one way, and counts no time in any minimum but the start. A hop's end may fall further. A single hop may be undone, so these aren't the activation energies of diffusion. Climbing-image nudged elastic bands (NEBs) ran towards the likeliest neighbouring minima. A saddle was sought at each hump, and any that converged was relaxed down both sides, until saddles, or NEBs with no hump, joined the two ends, or a few rounds had run. The lowest hops found are given, with each sort of end in turn. Rates are from harmonic transition-state theory with quantum modes and no thermal expansion, times Skodje and Truhlar's tunnelling factor for a parabolic barrier. A prefactor is one saddle's rate divided by exp(−barrier/kT), so it includes the zero-point energy, which the barrier leaves out. Every method's rate has r²SCAN's prefactor, in which any other mode within 15 cm⁻¹ of zero counts as 15. The modes are the whole cell's, at the lower cutoff. Structures and charges are r²SCAN's. A way that was still unjoined after a few rounds of NEBs was dropped, unless those put it under every joined hop, in which case more were run. In, Ga and Zn count as bonded to O, F or N within 2.65, 2.35 and 2.5 Å, and to Cl within 0.35 more. Two anions are bonded within 2.1 Å, or 2.3 with Cl. A metal's count of O leaves out an added O₂. Its bond to O is broken or made if it passes that length by 0.15 Å on both sides.", "film's_making": "The film is modelled by 8 cubic, periodic and stoichiometric cells of 180 atoms, with no surface and no hydrogen of their own. A learned potential cooled each from a melt, at 10 K/ps from 1,900 to 700 K, at no pressure. r²SCAN relaxed the cells to zero pressure, though a cube keeps a shear stress of about 1 GPa, and aged them: it put a vacancy (neutral, and +2) or a proton at each O, or a hydride beside each metal atom, relaxed, undid that and relaxed again, and kept any form that was over 0.04 eV lower with no O–O or metal–metal bond. A wider search can still find lower ones. A sputtered or ALD film isn't made so, and its structure may differ.", "known_errors": "At 14 sites of seven such defects in two compositions, r²SCAN's search was repeated with about twice the starts and paths. Two, of F and Cl in an O's place, found lower starts and hadn't ended. Of the others' 14 lowest barriers, eight stayed within 0.05 eV, and six fell, by 3 to 23%, so a lower hop is often missed. Converged again in cells four times as large, in r²SCAN at the lower cutoff, 13 barriers moved by 0.06 eV (root mean square; 4% of their mean), and one of them by about 20%. Another, which moves 26 atoms, didn't converge there. At the same structures, 94 r²SCAN barriers, none of them O₂'s, differed in VASP by 0.05 eV (root mean square; 4% of their mean), and the oxide ion's by 9%. Against the RPA at the same structures, 131 barriers of F, Cl, N₂ and the oxide ion differed by 8% in r²SCAN, 4% in HSE06, 5% in DD-PBE0 and 14% in HISS (root mean squares, over their mean of 1.3 eV). But 31 of a peroxide were on average 5% under the RPA's in r²SCAN, and 28% over it in HSE06, 33% in DD-PBE0 and 55% in HISS. These defects' prefactors weren't tested, and nor was the harmonic approximation.", "lab_check": "We know of no measured barrier or rate that is surely this defect's, so these values are unchecked.", "cell": {"atoms": "In12 Ga60 O108", "side_Å": 13.06, "film's_density_g/cm³": 5.5}, "site": "cell 3, site 95, an O that was chosen at random, apart from its cell's others", "charges": [{"charge": "−2", "start": {"it_is": "an oxide ion", "its_anions": [{"atom": "O", "its_metals_(and_how_many_O_each_has)": "Ga at 1.89 Å (5 O), Ga at 1.92 Å (5 O), In at 2.02 Å (5 O)", "Bader_charge_e": -1.31}]}, "other_charges'_lowest_forms,_with_electrons_at_the_conduction_edge": {"0": {"away_Å": 2.1, "over_this_start,_with_that_move_but_no_barrier_eV": {"r²SCAN": 2.3, "HSE06": 2.64, "DD-PBE0": 3.59, "HISS": 3.3, "HSE06, relaxed": 2.69}}, "−1": {"away_Å": 0.2, "over_this_start,_with_that_move_but_no_barrier_eV": {"r²SCAN": 1.45, "HSE06": 1.87, "DD-PBE0": 2.42, "HISS": 2.49, "HSE06, relaxed": 1.89}}}, "search": "43 relaxations at neighbouring places, 41 NEBs and 41 saddles, some of which may be the same", "hops": [{"hop": "the spare oxide ion moves on", "the_spare's_place_moves,_whichever_O_takes_it,_by_Å": 2.02, "saddles_on_the_way": 2, "film's_change": {"furthest_move": "O by 2.02 Å", "move_over_0.5_Å": "6 O", "bonds_broken": "4 Ga–O", "bonds_made": "1 In–O and 7 Ga–O"}, "saddle": {"its_unstable_mode_moves_most": "O", "moving_O's_metals": "Ga at 1.93 Å (5 O), In at 2.03 Å (6 O), Ga at 2.34 Å (5 O), Ga at 2.34 Å (5 O)", "atoms_within_3.5_Å_of_the_moving_O_xyz": "O 0.00 0.00 0.00; Ga -1.91 -0.06 -0.22; In 0.45 -1.79 0.83; Ga -0.28 2.18 0.79; Ga 2.06 0.71 -0.87; O 1.02 2.21 -0.56; O -1.29 0.93 -1.94; O -2.02 1.41 0.94; O -1.81 -1.88 0.55; Ga -0.13 -0.29 -2.68; O 2.69 -0.72 0.02; O 1.55 -0.31 2.47; O 1.61 0.24 -2.62; O 1.04 -3.08 -0.76; Ga -0.59 2.71 -1.93; O -0.72 -2.04 -2.61", "imaginary_wavenumber_cm⁻¹": 121}, "end": {"it_is": "an oxide ion", "its_anions": [{"atom": "O", "its_metals_(and_how_many_O_each_has)": "Ga at 1.90 Å (5 O), Ga at 1.91 Å (5 O), In at 2.00 Å (6 O)", "Bader_charge_e": -1.3}]}, "end_over_the_start_eV": {"r²SCAN": 0.32, "HSE06": 0.31, "DD-PBE0": 0.31, "HISS": 0.33, "HSE06, relaxed": 0.31}, "barrier_eV": {"r²SCAN": 0.54, "HSE06": 0.59, "DD-PBE0": 0.61, "HISS": 0.68, "HSE06, relaxed": 0.58}, "barrier's_range_across_methods": {"eV": 0.14, "percent_of_their_mean": 24}, "zero-point_change_eV": -0.04, "other_saddles_that_slow_it": [{"over_r²SCAN's_highest_eV": {"r²SCAN": -0.18, "HSE06": -0.18, "DD-PBE0": -0.18, "HISS": -0.2}, "imaginary_wavenumber_cm⁻¹": 72, "zero-point_change_eV": -0.03, "prefactor_THz": {"100 °C": 8.5, "250 °C": 7.6, "400 °C": 7.3}}], "rates": {"100 °C": {"prefactor_THz": 130.0, "log10_of_the_rate_per_second": {"r²SCAN": 6.8, "HSE06": 6.2, "DD-PBE0": 5.8, "HISS": 4.9, "HSE06, relaxed": 6.2}, "range_in_decades": 1.9}, "250 °C": {"prefactor_THz": 120.0, "log10_of_the_rate_per_second": {"r²SCAN": 8.7, "HSE06": 8.3, "DD-PBE0": 8.1, "HISS": 7.4, "HSE06, relaxed": 8.3}, "range_in_decades": 1.3}, "400 °C": {"prefactor_THz": 110.0, "log10_of_the_rate_per_second": {"r²SCAN": 9.8, "HSE06": 9.4, "DD-PBE0": 9.2, "HISS": 8.7, "HSE06, relaxed": 9.4}, "range_in_decades": 1.0}}, "notes": ["Its rates count the other saddle given too, while the barrier and the prefactor beside them are those of r²SCAN's highest alone. A height over it is from single points at both saddles, as the search left them, with spin tested only at a narrow gap. Relaxed HSE06 takes HSE06's."]}, {"hop": "the spare oxide ion moves on", "the_spare's_place_moves,_whichever_O_takes_it,_by_Å": 4.5, "saddles_on_the_way": 5, "film's_change": {"furthest_move": "O by 2.20 Å", "move_over_0.5_Å": "5 O and 3 Ga", "bonds_broken": "1 In–O and 4 Ga–O", "bonds_made": "1 In–O and 5 Ga–O"}, "saddle": {"its_unstable_mode_moves_most": "O", "moving_O's_metals": "Ga at 1.95 Å (5 O), Ga at 1.96 Å (5 O), Ga at 2.30 Å (6 O)", "atoms_within_3.5_Å_of_the_moving_O_xyz": "O 0.00 0.00 0.00; Ga -0.89 1.48 -0.90; Ga 0.73 -1.68 -0.67; Ga 0.47 -1.11 1.96; O -1.17 1.92 0.97; O -0.32 -2.40 0.84; Ga 0.61 1.90 1.68; O 0.58 -1.09 -2.42; O 2.09 -1.69 0.59; O 0.50 1.72 -2.17; O 1.50 0.46 2.42; Ga -2.44 0.64 1.62; O -2.19 0.64 -2.03; O -1.13 -0.30 2.82; Ga -2.06 -2.36 0.54; Ga 2.30 1.67 -1.54; O 1.43 2.94 0.40; In -1.48 -1.12 -2.85; O -2.60 -1.91 -1.19; O 3.37 0.90 -0.15", "imaginary_wavenumber_cm⁻¹": 64}, "end": {"it_is": "an oxide ion", "its_anions": [{"atom": "O", "its_metals_(and_how_many_O_each_has)": "Ga at 1.94 Å (5 O), Ga at 2.00 Å (5 O), Ga at 2.11 Å (5 O), Ga at 2.15 Å (5 O)", "Bader_charge_e": -1.32}]}, "end_over_the_start_eV": {"r²SCAN": 0.57, "HSE06": 0.65, "DD-PBE0": 0.66, "HISS": 0.67, "HSE06, relaxed": 0.63}, "barrier_eV": {"r²SCAN": 1.24, "HSE06": 1.32, "DD-PBE0": 1.35, "HISS": 1.43, "HSE06, relaxed": 1.32}, "barrier's_range_across_methods": {"eV": 0.19, "percent_of_their_mean": 14}, "zero-point_change_eV": -0.04, "other_saddles_that_slow_it": [{"over_r²SCAN's_highest_eV": {"r²SCAN": -0.15, "HSE06": -0.22, "DD-PBE0": -0.26, "HISS": -0.36}, "imaginary_wavenumber_cm⁻¹": 59, "zero-point_change_eV": 0.0, "prefactor_THz": {"100 °C": 9.1, "250 °C": 11.0, "400 °C": 11.0}}], "rates": {"100 °C": {"prefactor_THz": 40.0, "log10_of_the_rate_per_second": {"r²SCAN": -3.2, "HSE06": -4.3, "DD-PBE0": -4.6, "HISS": -5.7, "HSE06, relaxed": -4.2}, "range_in_decades": 2.5}, "250 °C": {"prefactor_THz": 39.0, "log10_of_the_rate_per_second": {"r²SCAN": 1.6, "HSE06": 0.8, "DD-PBE0": 0.6, "HISS": -0.2, "HSE06, relaxed": 0.9}, "range_in_decades": 1.7}, "400 °C": {"prefactor_THz": 38.0, "log10_of_the_rate_per_second": {"r²SCAN": 4.2, "HSE06": 3.6, "DD-PBE0": 3.5, "HISS": 2.9, "HSE06, relaxed": 3.7}, "range_in_decades": 1.3}}, "notes": ["Its rates count the other saddle given too, while the barrier and the prefactor beside them are those of r²SCAN's highest alone. A height over it is from single points at both saddles, as the search left them, with spin tested only at a narrow gap. Relaxed HSE06 takes HSE06's."]}], "barriers_of_the_other_hops_that_were_found,_in_r²SCAN_at_the_lower_cutoff_eV": [1.39, 1.41, 1.44, 1.75], "notes": ["While its hops were searched, it settled 0.09 eV under the first search's lowest form, in r²SCAN, and they start from there."]}, {"charge": "0", "start": {"it_is": "a peroxide ion", "bonds": ["O–O at 1.457 Å"], "its_anions": [{"atom": "O", "its_metals_(and_how_many_O_each_has)": "Ga at 2.00 Å (5 O), Ga at 2.02 Å (5 O)", "Bader_charge_e": -0.73}, {"atom": "O", "its_metals_(and_how_many_O_each_has)": "Ga at 1.86 Å (4 O), In at 2.52 Å (6 O)", "Bader_charge_e": -0.71}]}, "other_charges'_lowest_forms,_with_electrons_at_the_conduction_edge": {"−1": {"away_Å": 1.9, "over_this_start,_with_that_move_but_no_barrier_eV": {"r²SCAN": -0.85, "HSE06": -0.77, "DD-PBE0": -1.18, "HISS": -0.81, "HSE06, relaxed": -0.8}}, "−2": {"away_Å": 2.1, "over_this_start,_with_that_move_but_no_barrier_eV": {"r²SCAN": -2.3, "HSE06": -2.64, "DD-PBE0": -3.59, "HISS": -3.3, "HSE06, relaxed": -2.69}}}, "search": "36 relaxations at neighbouring places, 15 NEBs and 22 saddles, some of which may be the same", "hops": [{"hop": "the O–O bond passes to another pair of O", "saddles_on_the_way": 2, "film's_change": {"furthest_move": "O by 2.01 Å", "move_over_0.5_Å": "1 O and 1 Ga", "bonds_broken": "1 In–O and 1 Ga–O", "bonds_made": "1 In–O and 3 Ga–O"}, "saddle": {"its_unstable_mode_moves_most": "O", "bonds": ["O–O at 1.996 Å", "O–O at 1.859 Å"], "its_anions": [{"atom": "O", "its_metals_(and_how_many_O_each_has)": "Ga at 1.88 Å (4 O), Ga at 2.11 Å (5 O), Ga at 2.15 Å (5 O)", "Bader_charge_e": -1.1}, {"atom": "O", "its_metals_(and_how_many_O_each_has)": "Ga at 1.94 Å (5 O), In at 2.25 Å (6 O), In at 2.37 Å (6 O)", "Bader_charge_e": -0.96}, {"atom": "O", "its_metals_(and_how_many_O_each_has)": "Ga at 2.09 Å (5 O), In at 2.10 Å (6 O), Ga at 2.25 Å (5 O)", "Bader_charge_e": -0.72}], "moving_O's_metals": "Ga at 2.09 Å (5 O), In at 2.10 Å (6 O), Ga at 2.25 Å (5 O)", "atoms_within_3.5_Å_of_the_moving_O_xyz": "O 0.00 0.00 0.00; O -1.26 -1.27 0.49; O 0.93 1.75 -0.20; Ga -2.05 0.42 -0.05; In 1.02 -1.47 1.11; Ga 0.02 -0.09 -2.25; O -1.33 1.15 -1.68; O -1.77 1.67 1.30; Ga -0.04 2.49 1.24; O 2.88 -0.41 0.33; O -0.54 -1.84 -2.32; Ga 2.72 0.86 -0.98; O 1.71 0.46 -2.47; O 1.66 0.12 2.63; O 1.30 -2.85 -0.44; Ga -0.30 2.85 -1.51", "imaginary_wavenumber_cm⁻¹": 280}, "end": {"it_is": "a peroxide ion", "bonds": ["O–O at 1.470 Å"], "its_anions": [{"atom": "O", "its_metals_(and_how_many_O_each_has)": "Ga at 1.93 Å (5 O), In at 2.23 Å (6 O)", "Bader_charge_e": -0.71}, {"atom": "O", "its_metals_(and_how_many_O_each_has)": "In at 2.07 Å (5 O), Ga at 2.15 Å (5 O)", "Bader_charge_e": -0.68}]}, "end_over_the_start_eV": {"r²SCAN": 0.39, "HSE06": 0.51, "DD-PBE0": 0.59, "HISS": 0.8, "HSE06, relaxed": 0.5}, "barrier_eV": {"r²SCAN": 1.07, "HSE06": 1.57, "DD-PBE0": 1.74, "HISS": 2.14, "HSE06, relaxed": 1.57}, "barrier's_range_across_methods": {"eV": 1.07, "percent_of_their_mean": 66}, "zero-point_change_eV": -0.09, "rates": {"100 °C": {"prefactor_THz": 72.0, "log10_of_the_rate_per_second": {"r²SCAN": -0.6, "HSE06": -7.3, "DD-PBE0": -9.6, "HISS": -15.0, "HSE06, relaxed": -7.4}, "range_in_decades": 14.4}, "250 °C": {"prefactor_THz": 45.0, "log10_of_the_rate_per_second": {"r²SCAN": 3.4, "HSE06": -1.5, "DD-PBE0": -3.1, "HISS": -6.9, "HSE06, relaxed": -1.5}, "range_in_decades": 10.3}, "400 °C": {"prefactor_THz": 37.0, "log10_of_the_rate_per_second": {"r²SCAN": 5.6, "HSE06": 1.8, "DD-PBE0": 0.6, "HISS": -2.4, "HSE06, relaxed": 1.8}, "range_in_decades": 8.0}}}], "barriers_of_the_other_hops_that_were_found,_in_r²SCAN_at_the_lower_cutoff_eV": [1.21, 1.31, 1.47, 1.48, 1.59, 1.82, 2.35], "notes": ["In r²SCAN, HSE06, DD-PBE0, HISS and relaxed HSE06, another charge's lowest form lies under the top of every hop that was found, so it may sooner change its charge in a film that has free electrons. Doing so in place may take more."]}], "note_on_the_runs": "A run of rough relaxations has up to four, with the time of all and the steps of the longest.", "run_times": ["rough r²SCAN relaxations of a search, in our DFT code, 21 runs (181 atoms): 375 to 1,986 s each on 4 vCPUs (AMD EPYC, AMD EPYC 9755, Intel Xeon).", "rough r²SCAN bands, with their saddles and descents, in our DFT code, 56 runs (181 atoms): 261 to 3,649 s each on 4 vCPUs (AMD EPYC, AMD EPYC 9755, Intel Xeon).", "r²SCAN saddle search and single point, in our DFT code, 3 runs (181 atoms): 291 to 578 s each on 8 vCPUs (AMD EPYC 9755, Intel Xeon 6975P-C).", "single points in HSE06, DD-PBE0, HISS, with the search for lower states, in our DFT code, 6 runs (181 atoms): 38 to 40 s each on one H100.", "HSE06 saddle search and single point, in our DFT code, 3 runs (181 atoms): 31 to 34 s each on one H100.", "r²SCAN relaxation and single point, in our DFT code, 3 runs (181 atoms): 305 to 423 s each on 8 vCPUs (AMD EPYC 9755, Intel Xeon, Intel Xeon 6975P-C).", "HSE06 relaxation and single point, in our DFT code, 3 runs (181 atoms): 22 to 24 s each on one H100.", "the whole cell's rough r²SCAN force constants, by finite differences, in our DFT code, 7 runs (181 atoms): 183 to 220 s each on one H100.", "single points in r²SCAN, HSE06, DD-PBE0, HISS, with the search for lower states, in our DFT code, 4 runs (181 atoms): 42 to 53 s each on one H100."]}